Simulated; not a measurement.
{"material": "R-3c Al₆Ge₅(10-11) on Cmc2₁ Si₂N₂O(100)", "family": "junctions of semiconductors and insulators", "design": {"substrate": "Si2N2O", "film": "Al6Ge5", "fit": 1}, "method": "One abrupt interface between two stoichiometric slabs in vacuum, at 0 K, with the film strained to the substrate. Indices are on the axes of each space group's standard setting. Each crystal was relaxed beforehand in r²SCAN+rVV10 in VASP. The learned potential PET-MAD ranked its faces and endings, and with D3 chose the arrangement, and but for magnetic metals and some other magnets set the film's thinning and inner displacements and each slab's far face, which DFT holds as they are. r²SCAN+rVV10 in our DFT code (PAW, 480 eV, dipole correction) relaxed up to 6 Å on each side of the interface, and the same atoms of each slab alone, for up to three pairs of endings. The values are those of the pair with the highest work of separation less the cost of its two cuts, which is the potential's less what the bare slabs gain in DFT. That pair's bare substrate is then looked up in a table, made once beforehand, of the slabs that this library's calculations relaxed for the same cut of that face. The lowest in the same cell and on the same k-mesh is taken, unless one on another mesh, or in a smaller cell that tiles this one, is clearly lower. Any with more paired anions is passed over. The table's slab is run as it stands, in this cell and on this k-mesh, and here it's 0.39 J/m² lower than the search's own. So the work of separation, the substrate's bare levels and the dipole are that slab's. The field that carries the joined cell's band edges to the interface is still fitted with the search's own slab. That pair's bare film is then compared, by its shape, with a table, made once beforehand, of the substrates that this library's calculations relaxed for the same cut of its face. Here the most like of them lies clearly above the lowest in a cell that tiles this one, of those with no more paired anions. So the film is also started from that lowest slab, strained to fit, and relaxed and run in the same way as the search's. It ends 0.21 J/m² lower, so the work of separation, the film's bare levels and the dipole are that film's. The field that carries the film's band edges to the interface in the joined cell is still fitted with the search's own film. Band edges are those of the unstrained bulk crystals in HSE06, plus any spin–orbit shift, lined up by the atoms' potentials in each slab's middle, and followed to the interface along any field there. The spin–orbit shifts of Al₆Ge₅ are from r²SCAN in VASP.", "check_against_measurements": {"summary": "The valence offsets were compared with published measurements on 103 pairs, whatever face was measured, and the conduction offsets on 40, many of them derived from measured gaps. They were 0.91 and 0.93 eV off (root mean square). Half of the valence offsets were within 0.38 eV, but 19 missed by over 1 eV, and the worst by 3.9 eV. Sorted afterwards, those with a face that is said to be made neutral by a partly filled plane, or with a warning of a field, did no better than predicting no change, and those with a gap of over 6 eV were about 1.2 eV off. The work and the dipole are unchecked. About a fifth of the library was added after this comparison: most of its magnets, ordered alloys and semimetals, every crystal of over 24 atoms, and those with Pr, Nd or a noble gas.", "properties": {"valence offset": {"bar": "missed, with a mean error in a change of 0.92 eV, against a bar of 0.35 and 1.76 for predicting no change", "least_change_taken_as_resolved": "0.95 eV"}, "conduction offset": {"bar": "missed, with a mean error in a change of 0.70 eV, against a bar of 0.35 and 1.42 for predicting no change", "least_change_taken_as_resolved": "0.95 eV"}}}, "warnings": ["Nothing tests how far the two crystals would react in time, or whether this interface could be grown. Other faces, endings or oxygen contents can give very different values."], "caution": "Some of these results are doubtful; see the notes after them.", "substrate": {"formula": "Si2N2O", "space_group": "Cmc2_1", "lattice_lengths_A": [8.874, 5.489, 4.849], "face": "(100)", "cells_in_the_ending": 1, "outer_planes_before_relaxing": "O, Si₂ at 1.6 Å, N₂ at 1.9 Å, N₂ at 2.5 Å (the cut goes through a plane of O₂, and leaves it partly filled, with O)", "on_the_relaxed_bare_face": "each element's outermost atom lies at a depth of 0.0 Å for O, 1.2 Å for Si and 1.4 Å for N", "hse06_gap_eV": 6.65, "r2scan_rvv10_gap_without_spin_orbit_coupling_eV": 5.54, "spin_orbit_coupling_included": false, "bare_ionisation_energy_eV": 8.06, "bare_electron_affinity_eV": 1.41}, "film": {"formula": "Al6Ge5", "space_group": "R-3c", "lattice_lengths_A": [11.421, 11.421, 11.629], "face": "(10-11)", "cells_in_the_ending": 1, "outer_planes_before_relaxing": "Al, AlGe at 0.8 Å, AlGe at 1.3 Å, Ge at 2.0 Å (the cut goes through a plane of Al₂, and leaves it partly filled, with Al)", "on_the_relaxed_bare_face": "each element's outermost atom lies at a depth of 0.0 Å for Ge and 0.4 Å for Al", "note": "The lattice lengths are the unstrained crystal's, and the bare levels the strained film's.", "hse06_gap_eV": 0.79, "r2scan_rvv10_gap_without_spin_orbit_coupling_eV": 0.7, "spin_orbit_coupling_included": true, "bare_ionisation_energy_eV": 4.56, "bare_electron_affinity_eV": 3.77}, "fit": "1 cell of Al₆Ge₅(10-11) on 2 of Si₂N₂O(100), with [1-10-1] along [01-1], in 53.2 Å² and 166 atoms; the film is strained by −3.9% and −4.7% in the plane and +4.2% along its normal", "values": {"valence_offset_eV": 3.17, "conduction_offset_eV": -2.7, "work_of_separation_J_per_m2": 2.53, "shortest_distance_across_A": 1.72, "interface_dipole_eV": -0.34, "alignment": "straddling (type I), with the lower conduction edge in Al₆Ge₅ and the higher valence edge in Al₆Ge₅"}, "standard_errors": {}, "definitions": {"valence_offset_eV": "The film's valence edge less the substrate's.", "conduction_offset_eV": "The film's conduction edge less the substrate's.", "work_of_separation_J_per_m2": "The energy to part the interface into two relaxed slabs, with the film still strained.", "shortest_distance_across_A": "The shortest distance between an atom of the substrate and one of the film.", "interface_dipole_eV": "How far joining raises the film's levels against the substrate's, from where a common vacuum level puts them."}, "search": ["the learned potential PET-MAD, with D3's dispersion, relaxed 32 placings, and has a work of separation of 3.04 J/m² for this one, against its own bare slabs", "Si₂N₂O ends, before relaxing and in one cell of its face, in O, Si₂ at 1.6 Å, N₂ at 1.9 Å, N₂ at 2.5 Å (the cut goes through a plane of O₂, and leaves it partly filled, with O)", "Al₆Ge₅ ends, before relaxing and in one cell of its face, in Al, AlGe at 0.8 Å, AlGe at 1.3 Å, Ge at 2.0 Å (the cut goes through a plane of Al₂, and leaves it partly filled, with Al)"], "other_endings": [], "bonding": "shortest distance across 1.72 Å (Al–O, the film's atom first); contacts within 1.17 times their covalent radii and 0.7 Å of both atoms' shortest: Al–O 5.6 per nm² at 1.72–1.88 Å, Ge–Si 3.8 per nm² at 2.39–2.54 Å", "structure": {"cell_A": [[4.849, 5.489, 0.0], [-4.849, 5.489, 0.0], [0.0, 0.0, 60.48]], "symbols": "O Si Si N N N N Si Si O O Si Si N N N N Si Si O O Si Si N N N N Si Si O O Si Si N N N N Si Si O O Si Si N N N N Si Si O O Si Si N N N N Si Si O O Si Si N N N N Si Si O O Si Si N N N N Si Si O O Si Si N N N N Si Si O O Si Si N N N N Si Si O Al Al Ge Ge Al Ge Al Ge Ge Al Al Al Al Ge Ge Al Ge Al Ge Ge Al Al Al Al Ge Ge Al Ge Al Ge Ge Al Al Al Al Ge Ge Al Ge Al Ge Ge Al Al Al Al Ge Ge Al Ge Al Ge Ge Al Al Al Al Ge Ge Al Ge Al Ge Ge Al Al", "substrate_atoms": 100, "positions_from_the_learned_potential_A": [[0.34, 1.61, 7.65], [0.06, 7.37, 9.12], [2.4, 3.49, 9.68], [-1.63, 7.55, 9.7], [0.76, 3.45, 9.72], [-4.1, 6.23, 10.31], [3.2, 4.84, 10.21], [-2.44, 6.34, 10.61], [0.03, 10.21, 10.62], [0.22, 4.32, 12.19], [-2.14, 6.63, 12.19], [-0.0, 10.15, 13.76], [-2.43, 6.32, 13.76], [3.17, 4.81, 14.12], [-4.1, 6.17, 14.12], [0.75, 3.43, 14.69], [-1.68, 7.55, 14.69], [2.42, 3.57, 15.06], [-0.0, 7.4, 15.06], [0.25, 1.57, 16.63], [2.68, 3.92, 16.63], [-0.0, 7.4, 18.19], [2.42, 3.57, 18.19], [-1.68, 7.55, 18.56], [0.75, 3.43, 18.56], [-4.1, 6.17, 19.13], [3.17, 4.81, 19.13], [-2.43, 6.32, 19.49], [-0.0, 10.15, 19.49], [0.25, 4.32, 21.06], [-2.17, 6.66, 21.06], [-0.0, 10.15, 22.63], [-2.43, 6.32, 22.63], [3.17, 4.81, 22.99], [-4.1, 6.17, 22.99], [0.75, 3.43, 23.57], [-1.68, 7.55, 23.57], [2.42, 3.57, 23.93], [-0.0, 7.4, 23.93], [0.19, 1.55, 25.5], [2.67, 3.97, 25.49], [-0.01, 7.37, 27.04], [2.42, 3.54, 27.04], [-1.69, 7.5, 27.27], [0.74, 3.39, 27.38], [-4.12, 6.12, 27.97], [3.18, 4.73, 28.07], [-2.44, 6.34, 28.3], [0.02, 10.11, 28.45], [-2.24, 6.94, 29.77], [0.34, 7.1, 7.65], [0.06, 1.88, 9.12], [-2.45, 3.49, 9.68], [-1.63, 2.06, 9.7], [0.76, 8.94, 9.72], [0.75, 6.23, 10.31], [-1.65, 4.84, 10.21], [2.41, 6.34, 10.61], [0.03, 4.72, 10.62], [0.22, 9.81, 12.19], [2.71, 6.63, 12.19], [-0.0, 4.66, 13.76], [2.42, 6.32, 13.76], [-1.68, 4.81, 14.12], [0.75, 6.17, 14.12], [0.75, 8.92, 14.69], [-1.68, 2.06, 14.69], [-2.43, 3.57, 15.06], [-0.0, 1.91, 15.06], [0.25, 7.06, 16.63], [-2.17, 3.92, 16.63], [-0.0, 1.91, 18.19], [-2.43, 3.57, 18.19], [-1.68, 2.06, 18.56], [0.75, 8.92, 18.56], [0.75, 6.17, 19.13], [-1.68, 4.81, 19.13], [2.42, 6.32, 19.49], [-0.0, 4.66, 19.49], [0.25, 9.81, 21.06], [2.68, 6.66, 21.06], [-0.0, 4.66, 22.63], [2.42, 6.32, 22.63], [-1.68, 4.81, 22.99], [0.75, 6.17, 22.99], [0.75, 8.92, 23.57], [-1.68, 2.06, 23.57], [-2.43, 3.57, 23.93], [-0.0, 1.91, 23.93], [0.32, 7.06, 25.49], [-2.19, 3.86, 25.52], [-0.02, 1.88, 27.07], [-2.45, 3.55, 27.09], [-1.69, 2.04, 27.53], [0.74, 8.87, 27.49], [0.73, 6.12, 27.99], [-1.7, 4.8, 28.0], [2.39, 6.24, 28.37], [-0.02, 4.6, 28.38], [2.52, 6.48, 30.03], [0.57, 1.26, 52.48], [-0.23, 5.49, 52.83], [-2.77, 4.66, 52.82], [1.56, 3.57, 52.69], [0.56, 8.03, 52.53], [2.95, 7.45, 51.8], [-0.12, 3.42, 50.79], [-1.3, 9.17, 51.15], [-0.39, 5.89, 50.29], [-2.89, 5.5, 50.33], [3.91, 5.8, 49.88], [1.61, 7.19, 49.58], [-1.62, 7.74, 49.07], [0.72, 1.86, 48.83], [1.34, 9.4, 48.55], [0.21, 4.34, 48.32], [2.26, 5.53, 47.71], [-0.52, 9.84, 47.02], [-1.68, 3.89, 46.87], [-1.1, 7.41, 46.56], [1.2, 2.12, 46.35], [3.13, 7.15, 45.85], [0.73, 6.01, 45.64], [-2.19, 5.57, 45.14], [0.11, 0.27, 44.93], [0.71, 3.79, 44.6], [-0.46, 8.81, 44.48], [1.61, 7.64, 43.79], [-1.17, 3.32, 43.09], [2.53, 3.8, 42.95], [-1.73, 5.76, 42.64], [-4.27, 5.55, 42.43], [2.5, 6.02, 41.93], [0.11, 7.14, 41.71], [-2.82, 7.61, 41.21], [-0.51, 1.91, 41.0], [0.09, 9.37, 40.68], [-1.07, 4.36, 40.55], [1.0, 5.53, 39.86], [3.07, 4.35, 39.17], [-2.94, 3.89, 39.03], [-2.36, 7.41, 38.71], [-0.06, 2.12, 38.5], [1.87, 7.15, 38.0], [-0.52, 6.01, 37.79], [-3.45, 5.57, 37.29], [3.71, 5.76, 37.08], [-0.55, 3.79, 36.75], [-1.72, 8.81, 36.63], [0.3, 7.61, 35.93], [-2.52, 3.39, 35.36], [1.29, 3.79, 35.06], [-3.1, 5.88, 34.85], [4.08, 5.55, 34.54], [1.03, 6.02, 34.1], [-1.42, 7.43, 33.79], [0.64, 2.22, 33.26], [2.95, 7.46, 33.24], [-1.02, 9.53, 32.55], [-2.35, 4.45, 32.91], [-0.43, 5.76, 32.04], [2.02, 5.28, 31.39], [0.76, 9.76, 30.86], [0.15, 3.72, 30.61], [-2.12, 2.65, 30.82], [-2.87, 6.62, 31.34]], "relaxed_positions_A": [[0.34, 1.61, 7.65], [0.06, 7.37, 9.12], [2.4, 3.49, 9.68], [-1.63, 7.55, 9.7], [0.76, 3.45, 9.72], [-4.1, 6.23, 10.31], [3.2, 4.84, 10.21], [-2.44, 6.34, 10.61], [0.03, 10.21, 10.62], [0.22, 4.32, 12.19], [-2.14, 6.63, 12.19], [-0.0, 10.15, 13.76], [-2.43, 6.32, 13.76], [3.17, 4.81, 14.12], [-4.1, 6.17, 14.12], [0.75, 3.43, 14.69], [-1.68, 7.55, 14.69], [2.42, 3.57, 15.06], [-0.0, 7.4, 15.06], [0.25, 1.57, 16.63], [2.68, 3.92, 16.63], [-0.0, 7.4, 18.19], [2.42, 3.57, 18.19], [-1.68, 7.55, 18.56], [0.75, 3.43, 18.56], [-4.1, 6.17, 19.13], [3.17, 4.81, 19.13], [-2.43, 6.32, 19.49], [-0.0, 10.15, 19.49], [0.25, 4.32, 21.06], [-2.17, 6.66, 21.06], [-0.0, 10.15, 22.63], [-2.43, 6.32, 22.63], [3.17, 4.81, 22.99], [-4.1, 6.17, 22.99], [0.75, 3.43, 23.57], [-1.68, 7.55, 23.57], [2.42, 3.57, 23.93], [-0.0, 7.4, 23.93], [0.2, 1.55, 25.5], [2.67, 3.97, 25.49], [-0.01, 7.36, 27.04], [2.42, 3.54, 27.04], [-1.7, 7.5, 27.27], [0.73, 3.39, 27.4], [-4.13, 6.11, 27.96], [3.17, 4.72, 28.08], [-2.45, 6.34, 28.3], [0.03, 10.1, 28.48], [-2.29, 6.96, 29.76], [0.34, 7.1, 7.65], [0.06, 1.88, 9.12], [-2.45, 3.49, 9.68], [-1.63, 2.06, 9.7], [0.76, 8.94, 9.72], [0.75, 6.23, 10.31], [-1.65, 4.84, 10.21], [2.41, 6.34, 10.61], [0.03, 4.72, 10.62], [0.22, 9.81, 12.19], [2.71, 6.63, 12.19], [-0.0, 4.66, 13.76], [2.42, 6.32, 13.76], [-1.68, 4.81, 14.12], [0.75, 6.17, 14.12], [0.75, 8.92, 14.69], [-1.68, 2.06, 14.69], [-2.43, 3.57, 15.06], [-0.0, 1.91, 15.06], [0.25, 7.06, 16.63], [-2.17, 3.92, 16.63], [-0.0, 1.91, 18.19], [-2.43, 3.57, 18.19], [-1.68, 2.06, 18.56], [0.75, 8.92, 18.56], [0.75, 6.17, 19.13], [-1.68, 4.81, 19.13], [2.42, 6.32, 19.49], [-0.0, 4.66, 19.49], [0.25, 9.81, 21.06], [2.68, 6.66, 21.06], [-0.0, 4.66, 22.63], [2.42, 6.32, 22.63], [-1.68, 4.81, 22.99], [0.75, 6.17, 22.99], [0.75, 8.92, 23.57], [-1.68, 2.06, 23.57], [-2.43, 3.57, 23.93], [-0.0, 1.91, 23.93], [0.32, 7.05, 25.48], [-2.19, 3.86, 25.52], [-0.03, 1.88, 27.07], [-2.46, 3.55, 27.09], [-1.69, 2.03, 27.52], [0.73, 8.86, 27.48], [0.73, 6.11, 28.0], [-1.71, 4.8, 28.0], [2.39, 6.23, 28.37], [-0.04, 4.59, 28.41], [2.56, 6.44, 30.04], [0.54, 1.26, 52.47], [-0.27, 5.48, 52.82], [-2.8, 4.66, 52.81], [1.53, 3.57, 52.69], [0.53, 8.03, 52.52], [2.91, 7.45, 51.79], [-0.16, 3.41, 50.79], [-1.34, 9.16, 51.15], [-0.42, 5.89, 50.28], [-2.93, 5.5, 50.32], [3.88, 5.8, 49.88], [1.57, 7.19, 49.58], [-1.65, 7.73, 49.07], [0.69, 1.85, 48.82], [1.31, 9.4, 48.54], [0.18, 4.33, 48.32], [2.22, 5.53, 47.7], [-0.55, 9.84, 47.01], [-1.72, 3.88, 46.87], [-1.14, 7.4, 46.56], [1.17, 2.11, 46.35], [3.09, 7.14, 45.84], [0.7, 6.0, 45.64], [-2.23, 5.56, 45.13], [0.08, 0.26, 44.92], [0.68, 3.78, 44.6], [-0.5, 8.8, 44.47], [1.58, 7.63, 43.78], [-1.2, 3.32, 43.08], [2.5, 3.79, 42.94], [-1.77, 5.76, 42.63], [-4.3, 5.55, 42.42], [2.47, 6.02, 41.93], [0.07, 7.14, 41.7], [-2.86, 7.61, 41.21], [-0.54, 1.91, 41.0], [0.06, 9.36, 40.68], [-1.11, 4.35, 40.55], [0.97, 5.53, 39.85], [3.04, 4.35, 39.16], [-2.97, 3.88, 39.02], [-2.39, 7.4, 38.71], [-0.09, 2.11, 38.5], [1.83, 7.14, 38.0], [-0.56, 6.0, 37.79], [-3.48, 5.56, 37.28], [3.67, 5.75, 37.07], [-0.58, 3.78, 36.75], [-1.75, 8.8, 36.62], [0.28, 7.59, 35.93], [-2.56, 3.38, 35.35], [1.27, 3.81, 35.04], [-3.1, 5.84, 34.85], [4.1, 5.56, 34.55], [0.99, 6.04, 34.07], [-1.48, 7.46, 33.86], [0.64, 2.19, 33.26], [2.97, 7.47, 33.27], [-0.99, 9.53, 32.57], [-2.03, 4.53, 32.93], [-0.33, 6.02, 31.87], [2.04, 5.18, 31.34], [0.81, 9.72, 30.87], [0.13, 3.72, 30.63], [-2.11, 2.59, 30.85], [-2.88, 6.62, 31.34]], "largest_force_eV_per_A": 0.069}, "notes_on_the_results": {"warnings": ["Alone, the slab of Si₂N₂O has states deep in its gap, as a face that isn't fully reconstructed does. Its bare levels, the dipole and the work may therefore be far from a real surface's, and so may the line-up where the crystals hardly bond.", "Alone, the slab of Al₆Ge₅ has states deep in its gap, as a face that isn't fully reconstructed does. Its bare levels, the dipole and the work may therefore be far from a real surface's, and so may the line-up where the crystals hardly bond.", "The joined cell has next to no gap in r²SCAN, so the offsets depend on how the states there are filled.", "The joined cell has rearranged, moving an atom of Ge in Al₆Ge₅ by 2.1 Å, and another search could end elsewhere.", "Alone, the slab of Si₂N₂O has rearranged, moving an atom of O by 1.6 Å. Its bare levels are that slab's, and the work is measured against it.", "Alone, the slab of Al₆Ge₅ has rearranged, moving an atom of Al by 2.1 Å. Its bare levels are that slab's, and the work is measured against it.", "The joined cell is the search's own, and wasn't started again from the lower bare slabs, so it may not be the lowest. A lower one would have a higher work, and could have another line-up and dipole.", "The comparison with measurements had each search's own bare slabs and joined cell, so it doesn't test a work that is found this way."]}, "run_times": ["structure search with the learned potential PET-MAD and D3 (166 atoms): 805 s on 16 vCPUs (AMD EPYC).", "r²SCAN+rVV10 potentials and edges of a bulk crystal in our DFT code, 2 runs (10 to 22 atoms): 7 to 12 s each on 16 vCPUs (AMD EPYC).", "HSE06 band edges of a bulk crystal in our DFT code (10 atoms): 7 s on 16 vCPUs (AMD EPYC).", "HSE06 band edges of a bulk crystal in our DFT code (22 atoms): 8 s on 60 vCPUs (AMD EPYC).", "r²SCAN+rVV10 relaxation of a slab in our DFT code, 3 runs (66 to 166 atoms): 63 to 169 s each on 16 vCPUs (AMD EPYC).", "r²SCAN+rVV10 single point of a slab in our DFT code, 3 runs (66 to 166 atoms): 74 to 278 s each on 16 vCPUs (AMD EPYC, Intel Xeon).", "r²SCAN+rVV10 single point of the table's slab in our DFT code (100 atoms): 65 s on 16 vCPUs (Intel Xeon).", "r²SCAN+rVV10 relaxation of the film that starts from the table's slab in our DFT code (66 atoms): 121 s on 16 vCPUs (Intel Xeon).", "r²SCAN+rVV10 single point of the film that starts from the table's slab in our DFT code (66 atoms): 47 s on 16 vCPUs (Intel Xeon).", "HSE06 band edges of Si₂N₂O, at listed points and over the zone, in our DFT code (10 atoms): 11 s on 16 vCPUs (AMD EPYC).", "HSE06 band edges of Al₆Ge₅, at listed points and over the zone, in our DFT code (22 atoms): 22 s on 16 vCPUs (AMD EPYC)."]}